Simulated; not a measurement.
{"material": "Pmmn Cu₃Sn(001) on P4/nmm ThOTe(001)", "family": "metals on semiconductors and insulators", "design": {"substrate": "ThOTe", "film": "Cu3Sn", "fit": 1}, "method": "One abrupt interface between two stoichiometric slabs in vacuum, at 0 K, with the film strained to the substrate. Indices are on the axes of each space group's standard setting. Each crystal was relaxed beforehand in r²SCAN+rVV10 in VASP. The learned potential PET-MAD ranked its faces and endings, and with D3 chose the arrangement, and but for magnetic metals and some other magnets set the film's thinning and inner displacements and each slab's far face, which DFT holds as they are. r²SCAN+rVV10 in our DFT code (PAW, 480 eV, dipole correction) relaxed up to 6 Å on each side of the interface, and the same atoms of each slab alone, for up to three pairs of endings. The values are those of the pair with the highest work of separation less the cost of its two cuts, which is the potential's less what the bare slabs gain in DFT. Band edges are those of the unstrained bulk crystals in HSE06, plus any spin–orbit shift from r²SCAN in VASP, lined up by the atoms' potentials in each slab's middle, and followed to the interface along any field there.", "check_against_measurements": {"summary": "The barriers were compared with published measurements on 249 pairs, whatever face was measured and with a pair's two barriers related by its measured gap, and were 0.45 eV off for electrons and 0.53 for holes (root mean square), with the largest misses on wide gaps. Their differences between two substrates under one metal beat predicting none, though for electrons only narrowly without the gaps of over 5 eV, but those between two metals on one substrate didn't: they were 0.44 eV off against 0.38, though 70% of those measured at 0.2 eV or more had the right sign. The works were compared with those of 62 pairs, mostly from liquid drops on ceramics or glass and then raised by 28% (the median by which the solid metals' calculated surface energies exceed their liquids' measured surface tensions), and were 0.76 J/m² too high on average, most of all on nitrides, SiC and diamond, and their differences were worse than predicting none (1.04 against 0.54 J/m²). The dipole is unchecked. Where two metals' barriers were calculated to differ by 0.65 eV or more, the measured difference was typically a third of that, so a ranking of metals is the calculation's, and may not hold in real contacts. The 25 electron barriers that were calculated at 0.6 eV or less, with 1.5 eV or more for holes, were 0.5 eV too low on average. About a fifth of the library was added after this comparison: most of its magnets, ordered alloys and semimetals, every crystal of over 24 atoms, and those with Pr, Nd or a noble gas. Eleven electron barriers with those metals, seven of them Cr's, were then 0.77 eV off, or 0.43 without Cr on BN, which was 2.2 eV too low. Three more were stopped unfinished.", "properties": {"electron barrier": {"bar": "missed, with an error in a change of substrate of 0.63 eV, against a bar of 0.40 and 1.31 for predicting no change", "least_change_taken_as_resolved": "0.65 eV"}, "hole barrier": {"bar": "missed, with an error in a change of substrate of 0.80 eV, against a bar of 0.40 and 1.71 for predicting no change", "least_change_taken_as_resolved": "0.8 eV"}}, "failed": {"a barrier's change between two metals on one substrate": "an error of 0.44 eV, against a bar of 0.40 and 0.38 for predicting no change", "work of separation": "an error in a change of 1.04 J/m², against a bar of 0.45 and 0.54 for predicting no change"}}, "known_limit": "Against measurements of liquid metals on crystals with a gap, this method's works of separation did worse than predicting no change. They are those of ideal, clean faces, and can be many times the measured ones, above all on diamond, SiC and nitrides.", "warnings": ["Nothing tests how far the two crystals would react in time, or whether this interface could be grown. Other faces, endings or oxygen contents can give very different values."], "caution": "Some of these results are doubtful; see the notes after them.", "substrate": {"formula": "ThOTe", "space_group": "P4/nmm", "lattice_lengths_A": [4.131, 4.131, 7.666], "face": "(001)", "cells_in_the_ending": 1, "outer_planes_before_relaxing": "Te, Th at 1.5 Å, O₂ at 2.8 Å", "on_the_relaxed_bare_face": "each element's outermost atom lies at a depth of 0.0 Å for Te, 1.6 Å for Th and 2.9 Å for O", "hse06_gap_eV": 0.54, "r2scan_rvv10_gap_without_spin_orbit_coupling_eV": 0.61, "spin_orbit_coupling_included": true, "bare_ionisation_energy_eV": 5.44, "bare_electron_affinity_eV": 4.9}, "film": {"formula": "Cu3Sn", "space_group": "Pmmn", "lattice_lengths_A": [4.282, 5.459, 4.757], "face": "(001)", "cells_in_the_ending": 1, "outer_planes_before_relaxing": "CuSn, Cu₂ at 0.9 Å, Cu₂ at 2.4 Å", "on_the_relaxed_bare_face": "each element's outermost atom lies at a depth of 0.0 Å for Sn and 0.6 Å for Cu", "note": "The lattice lengths are the unstrained crystal's, and the bare levels the strained film's.", "bare_work_function_eV": 4.68}, "fit": "3 cells of Cu₃Sn(001) on 4 of ThOTe(001), with [100] along [100], in 68.3 Å² and 144 atoms; the film is strained by +0.9% and −3.5% in the plane and +1.8% along its normal", "values": {"electron_barrier_eV": -0.05, "hole_barrier_eV": 0.59, "work_of_separation_J_per_m2": 0.39, "shortest_distance_across_A": 3.55, "interface_dipole_eV": -0.17}, "standard_errors": {"electron_barrier_eV": 0.2, "hole_barrier_eV": 0.2, "interface_dipole_eV": 0.2}, "definitions": {"electron_barrier_eV": "The substrate's conduction edge less the Fermi level.", "hole_barrier_eV": "The Fermi level less the substrate's valence edge.", "work_of_separation_J_per_m2": "The energy to part the interface into two relaxed slabs, with the film still strained.", "shortest_distance_across_A": "The shortest distance between an atom of the substrate and one of the film.", "interface_dipole_eV": "How far joining raises the film's levels against the substrate's, from where a common vacuum level puts them.", "standard_errors": "Rough allowances for tied endings, a field in a slab, charge in r²SCAN's bands or a semimetal's gap on the k-mesh. They aren't statistical, and leave out the method's own error."}, "search": ["the learned potential PET-MAD, with D3's dispersion, relaxed 32 placings, and has a work of separation of 0.61 J/m² for this one", "ThOTe ends, before relaxing and in one cell of its face, in Te, Th at 1.5 Å, O₂ at 2.8 Å", "Cu₃Sn ends, before relaxing and in one cell of its face, in CuSn, Cu₂ at 0.9 Å, Cu₂ at 2.4 Å"], "other_endings": [], "bonding": "shortest distance across 3.55 Å (Sn–Te, the film's atom first); contacts within 1.17 times their covalent radii and 0.7 Å of both atoms' shortest: Sn–Th 1.5 per nm² at 3.89 Å", "structure": {"cell_A": [[4.131, 0.0, 0.0], [0.0, 16.523, 0.0], [0.0, 0.0, 50.4]], "symbols": "Te Th O O Th Te Te Th O O Th Te Te Th O O Th Te Te Th O O Th Te Te Th O O Th Te Te Th O O Th Te Te Th O O Th Te Te Th O O Th Te Te Th O O Th Te Te Th O O Th Te Te Th O O Th Te Te Th O O Th Te Sn Cu Cu Cu Cu Cu Cu Sn Sn Cu Cu Cu Cu Cu Cu Sn Sn Cu Cu Cu Cu Cu Cu Sn Sn Cu Cu Cu Cu Cu Cu Sn Sn Cu Cu Cu Cu Cu Cu Sn Sn Cu Cu Cu Cu Cu Cu Sn Sn Cu Cu Cu Cu Cu Cu Sn Sn Cu Cu Cu Cu Cu Cu Sn Sn Cu Cu Cu Cu Cu Cu Sn", "substrate_atoms": 72, "positions_from_the_learned_potential_A": [[2.06, 0.0, 7.17], [4.13, 2.06, 8.72], [4.13, 16.52, 9.96], [2.06, 2.07, 9.96], [2.06, 0.0, 11.23], [0.0, 2.07, 12.7], [2.07, 0.0, 14.83], [0.0, 2.07, 16.31], [0.0, 0.0, 17.59], [2.07, 2.07, 17.59], [2.07, 0.0, 18.88], [0.0, 2.07, 20.36], [2.07, 0.0, 22.49], [4.13, 2.03, 23.88], [4.13, 16.47, 25.23], [2.07, 2.02, 25.14], [2.06, 0.03, 26.45], [0.0, 2.18, 27.85], [2.06, 4.13, 7.17], [4.13, 6.2, 8.72], [4.13, 4.13, 9.96], [2.06, 6.2, 9.96], [2.06, 4.13, 11.23], [0.0, 6.2, 12.7], [2.07, 4.13, 14.83], [0.0, 6.2, 16.31], [0.0, 4.13, 17.59], [2.07, 6.2, 17.59], [2.07, 4.13, 18.88], [0.0, 6.2, 20.36], [2.07, 4.13, 22.49], [4.13, 6.23, 23.88], [0.0, 4.13, 25.1], [2.07, 6.23, 25.14], [2.06, 4.13, 26.26], [0.01, 6.08, 27.85], [2.06, 8.26, 7.17], [4.13, 10.33, 8.72], [4.13, 8.26, 9.96], [2.06, 10.33, 9.96], [2.06, 8.26, 11.23], [0.0, 10.33, 12.7], [2.07, 8.26, 14.83], [0.0, 10.33, 16.31], [0.0, 8.26, 17.59], [2.07, 10.33, 17.59], [2.07, 8.26, 18.88], [0.0, 10.33, 20.36], [2.07, 8.26, 22.49], [4.12, 10.36, 24.0], [0.0, 8.31, 25.24], [2.07, 10.36, 25.33], [2.07, 8.23, 26.46], [4.13, 10.15, 28.21], [2.06, 12.39, 7.17], [4.13, 14.46, 8.72], [4.13, 12.39, 9.96], [2.06, 14.46, 9.96], [2.06, 12.39, 11.23], [0.0, 14.46, 12.7], [2.07, 12.39, 14.83], [0.0, 14.46, 16.31], [0.0, 12.39, 17.59], [2.07, 14.46, 17.59], [2.07, 12.39, 18.88], [0.0, 14.46, 20.36], [2.07, 12.39, 22.49], [4.13, 14.43, 23.99], [4.13, 12.39, 25.39], [2.06, 14.43, 25.33], [2.06, 12.39, 26.64], [4.13, 14.64, 28.21], [0.02, 15.17, 43.23], [0.02, 12.41, 42.8], [2.08, 11.08, 42.26], [2.08, 13.75, 42.26], [0.02, 10.98, 40.75], [0.02, 13.85, 40.75], [2.08, 15.17, 40.13], [2.09, 12.41, 39.84], [0.02, 15.17, 38.35], [0.02, 12.42, 38.12], [2.08, 11.07, 37.43], [2.08, 13.76, 37.43], [0.02, 11.01, 35.94], [0.02, 13.82, 35.94], [2.09, 15.16, 35.27], [2.08, 12.42, 34.93], [0.02, 15.07, 33.54], [0.02, 12.42, 33.04], [2.08, 11.07, 32.45], [2.08, 13.77, 32.43], [0.01, 10.92, 30.98], [0.02, 13.88, 30.96], [2.09, 15.26, 30.34], [2.07, 12.4, 30.08], [0.02, 9.66, 43.23], [0.02, 6.91, 42.8], [2.08, 5.57, 42.26], [2.08, 8.25, 42.26], [0.02, 5.47, 40.75], [0.02, 8.34, 40.75], [2.08, 9.66, 40.13], [2.09, 6.91, 39.84], [0.02, 9.66, 38.35], [0.02, 6.91, 38.12], [2.08, 5.56, 37.43], [2.08, 8.26, 37.43], [0.02, 5.5, 35.94], [0.02, 8.31, 35.94], [2.08, 9.67, 35.26], [2.09, 6.92, 35.1], [0.02, 9.75, 33.54], [0.02, 6.95, 33.39], [2.09, 5.63, 32.74], [2.08, 8.32, 32.72], [0.01, 5.49, 31.23], [0.02, 8.29, 31.26], [2.08, 9.56, 30.38], [2.08, 6.9, 30.3], [0.02, 4.15, 43.23], [0.02, 1.4, 42.8], [2.08, 0.06, 42.26], [2.08, 2.74, 42.26], [0.02, 16.49, 40.75], [0.02, 2.83, 40.75], [2.08, 4.15, 40.13], [2.09, 1.4, 39.84], [0.02, 4.15, 38.35], [0.02, 1.4, 38.12], [2.08, 0.05, 37.43], [2.08, 2.75, 37.43], [0.02, 16.52, 35.94], [0.02, 2.81, 35.94], [2.08, 4.16, 35.27], [2.08, 1.38, 35.09], [0.02, 4.14, 33.56], [0.02, 1.35, 33.36], [2.08, 16.49, 32.71], [2.08, 2.65, 32.73], [0.02, 16.5, 31.24], [0.02, 2.82, 31.21], [2.08, 4.15, 30.74], [2.08, 1.4, 30.3]], "relaxed_positions_A": [[2.06, 0.0, 7.17], [4.13, 2.06, 8.72], [4.13, 16.52, 9.96], [2.06, 2.07, 9.96], [2.06, 0.0, 11.23], [0.0, 2.07, 12.7], [2.07, 0.0, 14.83], [0.0, 2.07, 16.31], [0.0, 0.0, 17.59], [2.07, 2.07, 17.59], [2.07, 0.0, 18.88], [0.0, 2.07, 20.36], [2.07, 0.0, 22.49], [4.13, 2.05, 23.93], [4.13, 16.51, 25.24], [2.07, 2.05, 25.2], [2.07, 0.01, 26.5], [-0.0, 2.11, 28.0], [2.06, 4.13, 7.17], [4.13, 6.2, 8.72], [4.13, 4.13, 9.96], [2.06, 6.2, 9.96], [2.06, 4.13, 11.23], [0.0, 6.2, 12.7], [2.07, 4.13, 14.83], [0.0, 6.2, 16.31], [0.0, 4.13, 17.59], [2.07, 6.2, 17.59], [2.07, 4.13, 18.88], [0.0, 6.2, 20.36], [2.07, 4.13, 22.49], [4.13, 6.22, 23.93], [0.0, 4.13, 25.18], [2.07, 6.21, 25.2], [2.07, 4.13, 26.4], [-0.0, 6.15, 28.0], [2.06, 8.26, 7.17], [4.13, 10.33, 8.72], [4.13, 8.26, 9.96], [2.06, 10.33, 9.96], [2.06, 8.26, 11.23], [0.0, 10.33, 12.7], [2.07, 8.26, 14.83], [0.0, 10.33, 16.31], [0.0, 8.26, 17.59], [2.07, 10.33, 17.59], [2.07, 8.26, 18.88], [0.0, 10.33, 20.36], [2.07, 8.26, 22.49], [4.13, 10.35, 24.02], [-0.0, 8.28, 25.25], [2.07, 10.34, 25.3], [2.07, 8.25, 26.51], [4.13, 10.24, 28.16], [2.06, 12.39, 7.17], [4.13, 14.46, 8.72], [4.13, 12.39, 9.96], [2.06, 14.46, 9.96], [2.06, 12.39, 11.23], [0.0, 14.46, 12.7], [2.07, 12.39, 14.83], [0.0, 14.46, 16.31], [0.0, 12.39, 17.59], [2.07, 14.46, 17.59], [2.07, 12.39, 18.88], [0.0, 14.46, 20.36], [2.07, 12.39, 22.49], [4.13, 14.43, 24.02], [4.13, 12.39, 25.34], [2.07, 14.44, 25.29], [2.07, 12.39, 26.65], [4.13, 14.54, 28.16], [-0.0, 15.16, 43.99], [-0.0, 12.4, 43.56], [2.06, 11.06, 43.02], [2.06, 13.74, 43.02], [-0.0, 10.97, 41.51], [-0.0, 13.84, 41.51], [2.06, 15.16, 40.88], [2.07, 12.4, 40.59], [-0.0, 15.16, 39.1], [-0.0, 12.4, 38.88], [2.06, 11.06, 38.19], [2.06, 13.75, 38.19], [-0.0, 11.0, 36.7], [-0.0, 13.81, 36.69], [2.06, 15.16, 36.04], [2.06, 12.4, 35.72], [-0.0, 15.09, 34.23], [-0.0, 12.4, 33.98], [2.06, 11.12, 33.17], [2.06, 13.67, 33.18], [-0.0, 11.08, 31.76], [-0.0, 13.72, 31.76], [2.06, 15.21, 31.27], [2.06, 12.4, 30.54], [-0.0, 9.65, 43.99], [-0.0, 6.89, 43.56], [2.06, 5.56, 43.02], [2.06, 8.23, 43.02], [-0.0, 5.46, 41.51], [-0.0, 8.33, 41.51], [2.06, 9.65, 40.88], [2.07, 6.89, 40.59], [-0.0, 9.65, 39.1], [-0.0, 6.9, 38.88], [2.06, 5.55, 38.19], [2.06, 8.24, 38.19], [-0.0, 5.49, 36.7], [-0.0, 8.3, 36.69], [2.06, 9.65, 36.04], [2.06, 6.9, 35.8], [-0.0, 9.71, 34.24], [-0.0, 6.93, 34.1], [2.06, 5.66, 33.36], [2.06, 8.24, 33.38], [-0.0, 5.56, 31.92], [-0.0, 8.24, 31.93], [2.06, 9.6, 31.26], [2.06, 6.9, 30.79], [-0.0, 4.14, 43.99], [-0.0, 1.39, 43.56], [2.06, 0.05, 43.02], [2.06, 2.73, 43.02], [-0.0, 16.47, 41.51], [-0.0, 2.82, 41.51], [2.06, 4.14, 40.88], [2.07, 1.39, 40.59], [-0.0, 4.14, 39.1], [-0.0, 1.39, 38.88], [2.06, 0.04, 38.19], [2.06, 2.74, 38.19], [-0.0, 16.51, 36.7], [-0.0, 2.79, 36.69], [2.06, 4.14, 36.04], [2.06, 1.39, 35.81], [-0.0, 4.15, 34.25], [-0.0, 1.36, 34.11], [2.06, 16.58, 33.39], [2.06, 2.63, 33.36], [-0.0, 16.57, 31.94], [-0.0, 2.73, 31.93], [2.06, 4.14, 31.4], [2.06, 1.38, 30.8]], "largest_force_eV_per_A": 0.075}, "notes_on_the_results": {"warnings": ["The Fermi level has reached r²SCAN's own conduction band, whose carriers hold it back, so the barriers are less sure. The edges are read just behind the relaxed atoms.", "A negative barrier's size isn't reliable, since the edges were corrected after the charge had settled, and the k-mesh misses the band's extremum. It means that there is little or no barrier, and that the other is about the gap."]}, "run_times": ["structure search with the learned potential PET-MAD and D3 (144 atoms): 124 s on 16 vCPUs (AMD EPYC).", "r²SCAN+rVV10 potentials and edges of a bulk crystal in our DFT code (6 atoms): 5 s on 16 vCPUs (AMD EPYC).", "HSE06 band edges of a bulk crystal in our DFT code (6 atoms): 14 s on 16 vCPUs (AMD EPYC).", "r²SCAN+rVV10 relaxation of a slab in our DFT code, 3 runs (72 to 144 atoms): 140 to 3,090 s each on 16 vCPUs (Intel Xeon).", "r²SCAN+rVV10 single point of a slab in our DFT code, 3 runs (72 to 144 atoms): 91 to 550 s each on 16 vCPUs (Intel Xeon)."]}